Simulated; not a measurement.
{"formula": "RaPdCl5", "space_group": "Immm", "property": "a calculation that gave no result", "of": {"calculation": "magnetocrystalline anisotropy", "settings": {"functional": "r2SCAN", "self-consistent": false}}, "method": {"name": "magnetocrystalline anisotropy, for the crystal as relaxed in r²SCAN+rVV10", "program": "dft"}, "notes": ["The remaining notes are on the crystal's structure and ground state.", "Nearly all the compounds of Ra from which the hull is built are copies of like elements' compounds, so a missing competing phase is likelier than usual.", "r²SCAN+rVV10 can choose the wrong magnetic order, or give one to a crystal that really has none."], "caution": "The crystal's structure or ground state is in some doubt; see the notes after the results.", "structure": {"cell": {"a": 5.065, "b": 6.687, "c": 10.776}, "sites": [["Ra", "2a", 0, 0, 0], ["Pd", "2c", 0.5, 0.5, 0], ["Cl", "2d", 0.5, 0, 0.5], ["Cl", "8l", 0, 0.2509, 0.3516]], "relaxed_in": "r²SCAN+rVV10", "starting_structure": "a guess, made by putting other elements into another crystal's structure, with its cell estimated from like compounds, by learned potentials and a fit to DFT's volumes"}, "ground_state": {"method": "r²SCAN+rVV10", "program": "dft", "energy_above_hull_meV_per_atom": 0, "magnetic_order": "antiferromagnetic"}, "notes_on_the_results": {"notes": ["The anisotropy is not settled, since its moments vanish in this functional.", "The remaining notes are on the crystal's structure and ground state.", "In r²SCAN+rVV10, a gap as narrow as this crystal's is often half the real one, or less."]}, "run_times": {"this_calculation": ["r²SCAN single point with force-theorem magnetic anisotropy, stopped by an error, 3 runs (14 atoms, 48 k-points, spin-polarised): 59 to 92 s each on 16 vCPUs (Intel Xeon), summing to 4.0 min."]}}